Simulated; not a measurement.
{"property": "nucleation of a metal on a surface: a small cluster, flat against heaped", "metal": "Bi", "atoms": 2, "substrate": "bare ZrN(100)", "series": ["Bi clusters on bare ZrN(100), by the number of atoms", "Clusters of 2 atoms on bare ZrN(100), by the metal", "Clusters of 2 Bi atoms, by the substrate"], "slab": "The slab was cut from the bulk crystal, with 4 atomic layers. The lowest 2 are held at the bulk's places. Its cell has 104 atoms. ", "method": "Plane-wave PAW DFT, with a dipole correction, a 3×3 k-mesh and 0.15 eV of Gaussian smearing, from which the energies are extrapolated to none. r²SCAN+rVV10 (cutoff 510 eV) chose the structures. RPBE (510 eV) and PBEsol (510 eV) relaxed those again wherever they give a value, with no wider search. All are on r²SCAN+rVV10's lattice. In the DFT code each final energy had a search for lower electronic states with collinear spins, which doesn't try every magnetic order. There is no spin–orbit, zero-point or thermal term, and no vibrations were calculated. The free atom is in each method's lowest state, which needn't be the real atom's.", "search": "The learned potentials PET-MAD-S v1.6.0 and PET-OMat-S v1.0.0 (with D3) and a third one relaxed 350 random, grown and altered starts, and any that split or came within 4.3 Å of its periodic image was dropped. r²SCAN+rVV10 at 450 eV on a 2×2 k-mesh shifted off Γ began to relax 9 of their low structures, and went on with 5, of which 3 had the full settings. A potential also chose some of the relaxations' steps, but every structure here ends on DFT's own forces (at most 0.06 eV/Å, or 0.08 in the other relaxed methods).", "definitions": "A cluster is heaped if an atom sits on top of others, or stands over 1.2 Å above one and clearly further from the slab, so an upright one counts. Any other is called flat, and can be tilted, puckered or even three-dimensional. Either may be a saddle. One under which a bond of the slab has parted counts apart, as reacted. Reactions, alloying and defects weren't searched for. But for their difference, the energies are of the lower of flat and heaped, and a positive binding is a gain.", "known_errors": "This method missed our own marks against measurements. In r²SCAN+rVV10, dimers' binding on metals had a median error of 47% (0.09 eV; always guessing the measured median gives 34%), too strong in 6 of 14, with the right sign in 10 of 11 changes over 0.1 eV. Lone atoms' binding, nearly all on metals, had a median error of 26% (0.53 eV; always guessing the measured median gives 15%), too strong in 21 of 26, with the right sign in 48 of 62 changes over 0.1 eV. Whether the flat cluster of six is the lower gave the observed wetting in 50 of 59 pairs, and wrongly said 'wets' in 9 and 'does not wet' in 0, while guessing that metals alone are wetted gets 50. No nitride, silica or passivated face was among these. A search of twice the effort from another seed, on 25 random pairs of this sort, ended over 0.1 eV lower for 8 of 129 structures and as much higher for 1 (by at most 1.2 eV, or 11% of that one's binding against free atoms). It found 6 forms that the first hadn't, and missed 3. With a denser mesh (and a metal one layer thicker) or a wider sheet, the binding per atom of 12 clusters of four against free atoms moved by at most 0.09 eV (2%). Heaped less flat moved by at most 0.11 eV (10% of its mean size), but for one case whose new search missed the lowest heap, by 2.0 eV.", "energies_eV": {"binding per atom, against lone adatoms": {"r²SCAN+rVV10": -0.16, "RPBE": -0.01, "PBEsol": -0.24}, "binding of the last atom, against a lone adatom": {"r²SCAN+rVV10": -0.31, "RPBE": -0.03, "PBEsol": -0.47}, "binding per atom, against free atoms": {"r²SCAN+rVV10": 2.84, "RPBE": 2.17, "PBEsol": 2.85}}, "agreement_on_the_sign": {"binding per atom, against lone adatoms": "too close to tell, as a value is within 0.04 eV of zero"}, "forms_not_found": {"heaped": "Of the heaped structures that r²SCAN+rVV10 followed, 1 became flat."}, "structures_in_r²SCAN+rVV10": {"surface_cell_ang": [[11.67, 0.0], [0.0, 11.67]], "flat": {"shape": "a line", "raised_atoms": 0, "distances_between_neighbours_ang": [2.99], "each_atom's_nearest_in_the_slab_ang": ["Zr 3.08, Zr 3.08, N 3.21, N 3.43", "Zr 3.15, Zr 3.15, N 3.18, N 3.50"], "heights_over_the_clean_slab's_highest_atom_but_H_ang": [2.68, 2.68], "largest_move_of_a_slab_atom_but_H_ang": 0.25, "bader_charge_e": -1.3, "atoms'_Hirshfeld_moments_muB": [0.0, 0.0], "moment_of_the_cell_muB": 0.0, "work_function_eV": 3.89, "binding_within_the_cluster_lifted_off_and_frozen_eV": 1.91, "binding_of_that_frozen_cluster_to_the_slab_eV": 3.77, "distance_to_its_periodic_image_ang": 9.3, "atoms_from_its_middle_ang": ["Bi 1.25 -0.83 0.00", "Bi -1.25 0.83 0.00"], "nearest_slab_atoms_ang": ["Zr 0.17 -2.03 -2.62", "Zr 1.94 0.63 -2.62", "Zr -2.51 -0.26 -2.67", "Zr -0.73 2.42 -2.67", "N -0.23 0.16 -2.94", "N 2.50 -1.66 -2.84", "N -3.01 2.00 -2.78"]}}, "lone_adatom": {"binding_against_the_free_atom_eV": {"r²SCAN+rVV10": 2.99, "RPBE": 2.18, "PBEsol": 3.09}, "in_r²SCAN+rVV10": {"each_atom's_nearest_in_the_slab_ang": ["N 2.30"], "heights_over_the_clean_slab's_highest_atom_but_H_ang": [2.14], "largest_move_of_a_slab_atom_but_H_ang": 0.16, "bader_charge_e": -0.51, "atoms'_Hirshfeld_moments_muB": [0.0], "moment_of_the_cell_muB": 0.0, "work_function_eV": 2.71}}, "free_atom's_unpaired_electrons": {"r²SCAN+rVV10": 3.0, "RPBE": 3.0, "PBEsol": 3.0}, "clean_slab_in_r²SCAN+rVV10": {"work_function_eV": 2.29}, "run_times": ["relaxations with a learned potential, and not DFT, 5 runs (105 to 106 atoms): 1 to 10 s each on one shared H100.", "search for a cluster's structures on the learned potential PET-MAD-S v1.6.0, 2 runs (105 to 106 atoms): 137 to 304 s each on 8 vCPUs (Intel Xeon).", "search for a cluster's structures on the learned potential PET-OMat-S v1.0.0, 2 runs (105 to 106 atoms): 174 to 401 s each on 8 vCPUs (AMD EPYC).", "r²SCAN+rVV10 points of a first look at a cluster, in the DFT code, 4 runs (105 to 106 atoms): 91 to 141 s each on 8 vCPUs (AMD EPYC, Intel Xeon).", "r²SCAN+rVV10 points of a first look at a cluster (first steps chosen on PET-MAD-S v1.6.0, corrected to them), in the DFT code, 3 runs (105 to 106 atoms): 137 to 338 s each on 8 vCPUs (AMD EPYC 9755, Intel Xeon).", "r²SCAN+rVV10 points of a first look at a cluster (first steps chosen on PET-OMat-S v1.0.0, corrected to them), in the DFT code, 8 runs (105 to 106 atoms): 92 to 377 s each on 8 vCPUs (AMD EPYC, AMD EPYC 9755, Intel Xeon).", "r²SCAN+rVV10 points that relax a cluster (first steps chosen on PET-OMat-S v1.0.0, corrected to them), in the DFT code, 3 runs (105 to 106 atoms): 263 to 428 s each on 8 vCPUs (AMD EPYC).", "r²SCAN+rVV10 points that relax a cluster, with the search for lower states (first steps chosen on PET-OMat-S v1.0.0, corrected to them), in the DFT code (106 atoms): 1,352 s on 32 vCPUs (AMD EPYC).", "r²SCAN+rVV10 points that relax a cluster, with the search for lower states, in the DFT code, 2 runs (106 atoms): 1,240 to 1,299 s each on 32 vCPUs (AMD EPYC).", "r²SCAN+rVV10 points that relax a cluster, with the search for lower states (first steps chosen on PET-MAD-S v1.6.0, corrected to them), in the DFT code, 2 runs (105 to 106 atoms): 540 to 3,518 s each on 32 vCPUs (AMD EPYC).", "RPBE points that relax a cluster, with the search for lower states (first steps chosen on PET-OMat-S v1.0.0, corrected to them), in the DFT code (106 atoms): 387 s on 32 vCPUs (AMD EPYC).", "PBEsol points that relax a cluster, with the search for lower states (first steps chosen on PET-OMat-S v1.0.0, corrected to them), in the DFT code (106 atoms): 379 s on 32 vCPUs (AMD EPYC).", "r²SCAN+rVV10 single points of a cluster lifted off its slab, with the search for lower states, in the DFT code (2 atoms): 142 s on 8 vCPUs (Intel Xeon).", "r²SCAN+rVV10 relaxation of a clean slab (104 atoms): 687 s on 16 vCPUs (AMD EPYC).", "test of whether clusters break a slab's bonds, on the learned potential PET-MAD-S v1.6.0 (108 atoms): 92 s on 4 vCPUs (AMD EPYC).", "test of whether clusters break a slab's bonds, on the learned potential PET-OMat-S v1.0.0 (108 atoms): 125 s on 4 vCPUs (AMD EPYC).", "drawing of a cluster's random starts, 14 runs (105 to 110 atoms): 3 to 4 s each on 4 vCPUs (AMD EPYC, Intel Xeon).", "RPBE relaxation of a clean slab, 2 runs (104 atoms): 42 to 784 s each on 16 vCPUs (AMD EPYC).", "RPBE points that relax a cluster, with the search for lower states (first steps chosen on PET-MAD-S v1.6.0, corrected to them), in the DFT code (105 atoms): 345 s on 32 vCPUs (Intel Xeon).", "PBEsol relaxation of a clean slab, 2 runs (104 atoms): 45 to 915 s each on 16 vCPUs (AMD EPYC).", "PBEsol points that relax a cluster, with the search for lower states (first steps chosen on PET-MAD-S v1.6.0, corrected to them), in the DFT code (105 atoms): 900 s on 32 vCPUs (Intel Xeon).", "r²SCAN+rVV10 single point of a clean slab, with the search for lower states, in the DFT code (104 atoms): 641 s on 16 vCPUs (AMD EPYC).", "r²SCAN+rVV10 states of a free atom in the DFT code (1 atoms): 66 s on 8 vCPUs (AMD EPYC).", "RPBE single point of a clean slab, with the search for lower states, in the DFT code (104 atoms): 380 s on 16 vCPUs (AMD EPYC).", "RPBE states of a free atom in the DFT code (1 atoms): 24 s on 8 vCPUs (AMD EPYC).", "PBEsol single point of a clean slab, with the search for lower states, in the DFT code (104 atoms): 379 s on 16 vCPUs (AMD EPYC).", "PBEsol states of a free atom in the DFT code (1 atoms): 16 s on 8 vCPUs (AMD EPYC)."]}